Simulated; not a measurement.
{"property": "nucleation of a metal on a surface: a small cluster, flat against heaped", "metal": "Ru", "atoms": 5, "substrate": "monolayer WS₂", "series": ["Ru clusters on monolayer WS₂, by the number of atoms", "Clusters of 5 atoms on monolayer WS₂, by the metal", "Clusters of 5 Ru atoms, by the substrate"], "slab": "It's one free-standing layer. Its cell has 48 atoms.", "method": "Plane-wave PAW DFT, with a dipole correction, a 2×2 k-mesh and 0.03 eV of Gaussian smearing, from which the energies are extrapolated to none. r²SCAN+rVV10 (cutoff 450 eV) chose the structures. PBEsol (420 eV) and rev-vdW-DF2 (420 eV) relaxed those again wherever they give a value, with no wider search. Each of these has its own lattice constant. In the DFT code each final energy had a search for lower electronic states with collinear spins, which doesn't try every magnetic order. There is no spin–orbit, zero-point or thermal term, and no vibrations were calculated. The free atom is in each method's lowest state, which needn't be the real atom's.", "search": "The learned potentials PET-MAD-S v1.6.0 and PET-OMat-S v1.0.0 (with D3) and a third one relaxed 470 random, grown and altered starts, and any that split or came within 4.3 Å of its periodic image was dropped. r²SCAN+rVV10 at 450 eV on a 1×1 k-mesh shifted off Γ began to relax 24 of their low structures, and went on with 5, of which 2 had the full settings. A potential also chose some of the relaxations' steps, but every structure here ends on DFT's own forces (at most 0.06 eV/Å, or 0.08 in the other relaxed methods).", "definitions": "A cluster is heaped if an atom sits on top of others, or stands over 1.2 Å above one and clearly further from the slab, so an upright one counts. Any other is called flat, and can be tilted, puckered or even three-dimensional. Either may be a saddle. One under which a bond of the slab has parted counts apart, as reacted. Reactions, alloying and defects weren't searched for. But for their difference, the energies are of the lower of flat and heaped, and a positive binding is a gain.", "known_errors": "This method missed our own marks against measurements. In r²SCAN+rVV10, dimers' binding on metals had a median error of 47% (0.09 eV; always guessing the measured median gives 34%), too strong in 6 of 14, with the right sign in 10 of 11 changes over 0.1 eV. Lone atoms' binding, nearly all on metals, had a median error of 26% (0.53 eV; always guessing the measured median gives 15%), too strong in 21 of 26, with the right sign in 48 of 62 changes over 0.1 eV. Whether the flat cluster of six is the lower gave the observed wetting in 50 of 59 pairs, and wrongly said 'wets' in 9 and 'does not wet' in 0, while guessing that metals alone are wetted gets 50. No nitride, silica or passivated face was among these. A search of twice the effort from another seed, on 25 random pairs of this sort, ended over 0.1 eV lower for 8 of 129 structures and as much higher for 1 (by at most 1.2 eV, or 11% of that one's binding against free atoms). It found 6 forms that the first hadn't, and missed 3. With a denser mesh (and a metal one layer thicker) or a wider sheet, the binding per atom of 12 clusters of four against free atoms moved by at most 0.09 eV (2%). Heaped less flat moved by at most 0.11 eV (10% of its mean size), but for one case whose new search missed the lowest heap, by 2.0 eV.", "doubts": ["Some of these results are doubtful; see the notes after them."], "note": "Its flat form's atoms differ in height by 1.0 Å, so that form isn't a level layer.", "energies_eV": {"heaped less flat, for the whole cluster (positive if flat is lower)": {"r²SCAN+rVV10": -1.62, "PBEsol": -1.61, "rev-vdW-DF2": -1.69}, "binding per atom, against lone adatoms": {"r²SCAN+rVV10": 1.32, "PBEsol": 1.46, "rev-vdW-DF2": 1.49}, "binding of the last atom, against a lone adatom": {"r²SCAN+rVV10": 1.85, "PBEsol": 1.83, "rev-vdW-DF2": 1.97}, "energy per atom over the bulk metal": {"r²SCAN+rVV10": 2.83, "PBEsol": 2.85, "rev-vdW-DF2": 2.8}, "binding per atom, against free atoms": {"r²SCAN+rVV10": 3.84, "PBEsol": 4.92, "rev-vdW-DF2": 4.36}, "binding against two clusters, of 3 and 2 atoms": {"r²SCAN+rVV10": 3.43, "PBEsol": 2.72, "rev-vdW-DF2": 3.21}}, "agreement_on_the_sign": {"heaped less flat, for the whole cluster (positive if flat is lower)": "all 3 methods agree", "binding per atom, against lone adatoms": "all 3 methods agree"}, "structures_in_r²SCAN+rVV10": {"surface_cell_ang": [[12.68, 0.0], [6.34, 10.98]], "flat": {"shape": "three-dimensional", "raised_atoms": 0, "distances_between_neighbours_ang": [2.38, 2.43, 2.51, 2.59, 2.63, 2.63, 2.71], "each_atom's_nearest_in_the_slab_ang": ["S 2.34", "S 2.26", "S 2.30", "S 2.16, S 2.26, S 2.39", "S 2.16, S 2.26, S 2.38"], "heights_over_the_clean_slab's_highest_atom_but_H_ang": [2.25, 2.14, 2.09, 1.24, 1.24], "largest_move_of_a_slab_atom_but_H_ang": 0.17, "bader_charge_e": 0.9, "atoms'_Hirshfeld_moments_muB": [1.6, 1.5, 1.3, 0.5, 0.5], "moment_of_the_cell_muB": 6.0, "highest_filled_and_lowest_empty_level_on_the_mesh_from_the_vacuum_eV": [-4.49, -4.09], "binding_within_the_cluster_lifted_off_and_frozen_eV": 12.29, "binding_of_that_frozen_cluster_to_the_slab_eV": 5.29, "distance_to_its_periodic_image_ang": 8.5, "atoms_from_its_middle_ang": ["Ru 1.65 -0.43 0.46", "Ru -0.45 0.79 0.35", "Ru -0.35 -1.71 0.30", "Ru 1.73 1.96 -0.55", "Ru -2.58 -0.61 -0.55"], "nearest_slab_atoms_ang": ["S -1.14 0.43 -1.78", "S 1.94 0.19 -1.78", "S 0.25 3.14 -1.79", "S -2.87 -2.50 -1.77", "S 0.27 -2.43 -1.79", "S -4.42 0.32 -1.74", "S 3.48 3.06 -1.74", "W -2.85 -0.61 -3.36", "W 1.89 2.16 -3.37"]}, "heaped": {"shape": "three-dimensional", "raised_atoms": 2, "distances_between_neighbours_ang": [2.25, 2.39, 2.39, 2.6, 2.6, 2.8, 2.8, 2.81], "each_atom's_nearest_in_the_slab_ang": ["S 2.18, S 2.33, S 2.38", "S 2.21, S 2.34, S 2.34", "S 2.18, S 2.33, S 2.38", "S 3.71", "S 3.71"], "heights_over_the_clean_slab's_highest_atom_but_H_ang": [1.31, 1.3, 1.31, 3.33, 3.33], "largest_move_of_a_slab_atom_but_H_ang": 0.17, "bader_charge_e": 0.81, "atoms'_Hirshfeld_moments_muB": [0.6, 0.6, 0.6, 1.8, 1.8], "moment_of_the_cell_muB": 6.0, "highest_filled_and_lowest_empty_level_on_the_mesh_from_the_vacuum_eV": [-4.09, -3.75], "binding_within_the_cluster_lifted_off_and_frozen_eV": 13.3, "binding_of_that_frozen_cluster_to_the_slab_eV": 5.89, "distance_to_its_periodic_image_ang": 9.9, "atoms_from_its_middle_ang": ["Ru 0.15 1.71 -0.81", "Ru -1.25 -0.72 -0.82", "Ru 1.55 -0.73 -0.81", "Ru -0.79 0.84 1.22", "Ru 0.34 -1.11 1.22"], "nearest_slab_atoms_ang": ["S 0.18 0.11 -2.28", "S -1.41 2.87 -2.09", "S 1.78 -2.66 -2.09", "S -3.03 0.12 -2.07", "S -1.42 -2.68 -2.07", "S 3.39 0.12 -2.07", "S 1.80 2.87 -2.07", "W -1.44 -0.83 -3.72", "W 0.19 1.98 -3.74", "W 1.81 -0.82 -3.74"]}}, "lone_adatom": {"binding_against_the_free_atom_eV": {"r²SCAN+rVV10": 2.52, "PBEsol": 3.46, "rev-vdW-DF2": 2.87}, "in_r²SCAN+rVV10": {"each_atom's_nearest_in_the_slab_ang": ["S 2.26, S 2.26, S 2.26"], "heights_over_the_clean_slab's_highest_atom_but_H_ang": [1.21], "largest_move_of_a_slab_atom_but_H_ang": 0.14, "bader_charge_e": 0.38, "atoms'_Hirshfeld_moments_muB": [1.4], "moment_of_the_cell_muB": 2.0, "highest_filled_and_lowest_empty_level_on_the_mesh_from_the_vacuum_eV": [-4.84, -4.11]}}, "free_atom's_unpaired_electrons": {"r²SCAN+rVV10": 4.0, "PBEsol": 4.0, "rev-vdW-DF2": 4.0, "HSE06+D3(BJ)": 4.0}, "bulk_metal_cohesive_energy_eV": {"r²SCAN+rVV10": 6.67, "PBEsol": 7.77, "rev-vdW-DF2": 7.16}, "clean_slab_in_r²SCAN+rVV10": {"band_edges_from_the_vacuum_on_a_3x3_mesh_through_Gamma_eV": [-5.95, -3.98]}, "other_runs": "Those of the lone adatom, the clean slab and the other references are in this pair's record of two atoms, and each smaller cluster's in its own.", "notes_on_the_results": {"doubts": ["With 2 Ru a reacted structure lies lower in r²SCAN+rVV10, so the intact ones that the energies use are only metastable."]}, "run_times": ["relaxations with a learned potential, and not DFT, 5 runs (53 atoms): 2 to 25 s each on one shared H100.", "search for a cluster's structures on the learned potential PET-MAD-S v1.6.0 (53 atoms): 181 s on 8 vCPUs (AMD EPYC).", "search for a cluster's structures on the learned potential PET-OMat-S v1.0.0 (53 atoms): 167 s on 8 vCPUs (AMD EPYC).", "r²SCAN+rVV10 points of a first look at a cluster, in the DFT code, 13 runs (53 atoms): 149 to 993 s each on 8 vCPUs (AMD EPYC, Intel Xeon).", "r²SCAN+rVV10 points of a first look at a cluster (first steps chosen on PET-MAD-S v1.6.0, corrected to them), in the DFT code, 6 runs (53 atoms): 132 to 429 s each on 8 vCPUs (AMD EPYC, Intel Xeon).", "r²SCAN+rVV10 points of a first look at a cluster (first steps chosen on PET-OMat-S v1.0.0, corrected to them), in the DFT code, 5 runs (53 atoms): 151 to 877 s each on 8 vCPUs (AMD EPYC, Intel Xeon).", "r²SCAN+rVV10 points that relax a cluster, in the DFT code, 3 runs (53 atoms): 127 to 476 s each on 8 vCPUs (AMD EPYC, Intel Xeon).", "r²SCAN+rVV10 points that relax a cluster (first steps chosen on PET-OMat-S v1.0.0, corrected to them), in the DFT code (53 atoms): 39 s on 8 vCPUs (AMD EPYC).", "r²SCAN+rVV10 points that relax a cluster (first steps chosen on PET-MAD-S v1.6.0, corrected to them), in the DFT code (53 atoms): 64 s on 8 vCPUs (AMD EPYC).", "r²SCAN+rVV10 points that relax a cluster, with the search for lower states, in the DFT code (53 atoms): 775 s on 16 vCPUs (Intel Xeon).", "r²SCAN+rVV10 points that relax a cluster, with the search for lower states (first steps chosen on PET-OMat-S v1.0.0, corrected to them), in the DFT code (53 atoms): 1,722 s on 16 vCPUs (Intel Xeon).", "PBEsol points that relax a cluster, with the search for lower states, in the DFT code (53 atoms): 1,348 s on 16 vCPUs (Intel Xeon).", "rev-vdW-DF2 points that relax a cluster, with the search for lower states, in the DFT code (53 atoms): 848 s on 16 vCPUs (Intel Xeon).", "r²SCAN+rVV10 single points of a cluster lifted off its slab, with the search for lower states, in the DFT code, 2 runs (5 atoms): 462 to 912 s each on 8 vCPUs (AMD EPYC, AMD EPYC 9755).", "PBEsol points that relax a cluster, with the search for lower states (first steps chosen on PET-OMat-S v1.0.0, corrected to them), in the DFT code (53 atoms): 486 s on 16 vCPUs (Intel Xeon).", "rev-vdW-DF2 points that relax a cluster, with the search for lower states (first steps chosen on PET-OMat-S v1.0.0, corrected to them), in the DFT code (53 atoms): 283 s on 16 vCPUs (Intel Xeon)."]}